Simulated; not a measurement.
{"material": "Aea2 Si₂CN₄(100) on Pnnm FeP₂(010)", "family": "junctions of semiconductors and insulators", "design": {"substrate": "FeP2", "film": "Si2CN4", "fit": 1}, "method": "One abrupt interface between two stoichiometric slabs in vacuum, at 0 K, with the film strained to the substrate. Indices are on the axes of each space group's standard setting. Each crystal was relaxed beforehand in r²SCAN+rVV10 in VASP. The learned potential PET-MAD ranked its faces and endings, and with D3 chose the arrangement, and but for magnetic metals and some other magnets set the film's thinning and inner displacements and each slab's far face, which DFT holds as they are. r²SCAN+rVV10 in our DFT code (PAW, 480 eV, dipole correction) relaxed up to 6 Å on each side of the interface, and the same atoms of each slab alone, for up to three pairs of endings. The values are those of the pair with the highest work of separation less the cost of its two cuts, which is the potential's less what the bare slabs gain in DFT. Band edges are those of the unstrained bulk crystals in HSE06, plus any spin–orbit shift from r²SCAN in VASP, lined up by the atoms' potentials in each slab's middle, and followed to the interface along any field there.", "check_against_measurements": {"summary": "The valence offsets were compared with published measurements on 103 pairs, whatever face was measured, and the conduction offsets on 40, many of them derived from measured gaps. They were 0.91 and 0.93 eV off (root mean square). Half of the valence offsets were within 0.38 eV, but 19 missed by over 1 eV, and the worst by 3.9 eV. Sorted afterwards, those with a face that is said to be made neutral by a partly filled plane, or with a warning of a field, did no better than predicting no change, and those with a gap of over 6 eV were about 1.2 eV off. The work and the dipole are unchecked. About a fifth of the library was added after this comparison: most of its magnets, ordered alloys and semimetals, every crystal of over 24 atoms, and those with Pr, Nd or a noble gas.", "properties": {"valence offset": {"bar": "missed, with a mean error in a change of 0.92 eV, against a bar of 0.35 and 1.76 for predicting no change", "least_change_taken_as_resolved": "0.95 eV"}, "conduction offset": {"bar": "missed, with a mean error in a change of 0.70 eV, against a bar of 0.35 and 1.42 for predicting no change", "least_change_taken_as_resolved": "0.95 eV"}}}, "known_limit": "Our DFT code often warns that a k-mesh, which is shifted off Γ, lacks the crystal's symmetry. For 107 bulk crystals with that warning, the HSE06 gaps were within 0.1 eV of VASP's. Its effect on the slabs is untested.", "warnings": ["Nothing tests how far the two crystals would react in time, or whether this interface could be grown. Other faces, endings or oxygen contents can give very different values."], "caution": "Some of these results are doubtful; see the notes after them.", "substrate": {"formula": "FeP2", "space_group": "Pnnm", "lattice_lengths_A": [4.918, 5.621, 2.711], "face": "(010)", "cells_in_the_ending": 1, "outer_planes_before_relaxing": "P, Fe at 0.7 Å, P at 1.5 Å, P at 2.8 Å", "on_the_relaxed_bare_face": "each element's outermost atom lies at a depth of 0.0 Å for P and 0.9 Å for Fe", "hse06_gap_eV": 1.61, "r2scan_rvv10_gap_without_spin_orbit_coupling_eV": 0.68, "spin_orbit_coupling_included": false, "bare_ionisation_energy_eV": 6.5, "bare_electron_affinity_eV": 4.89}, "film": {"formula": "Si2CN4", "space_group": "Aea2", "lattice_lengths_A": [5.447, 13.937, 4.835], "face": "(100)", "cells_in_the_ending": 1, "outer_planes_before_relaxing": "SiN, CN₂ at 0.7 Å, SiN at 1.3 Å, SiN at 2.8 Å", "on_the_relaxed_bare_face": "each element's outermost atom lies at a depth of 0.0 Å for N, 0.5 Å for C and 0.5 Å for Si", "note": "The lattice lengths are the unstrained crystal's, and the bare levels the strained film's.", "hse06_gap_eV": 5.77, "r2scan_rvv10_gap_without_spin_orbit_coupling_eV": 4.9, "spin_orbit_coupling_included": false, "bare_ionisation_energy_eV": 7.7, "bare_electron_affinity_eV": 1.93}, "fit": "2 cells of Si₂CN₄(100) on 5 of FeP₂(010), with [01-1] along [10-2], in 66.7 Å² and 218 atoms; the film is strained by +1.8% and −2.9% in the plane and −0.3% along its normal", "values": {"valence_offset_eV": -0.51, "conduction_offset_eV": 3.64, "work_of_separation_J_per_m2": 1.25, "shortest_distance_across_A": 1.64, "interface_dipole_eV": 0.69, "alignment": "straddling (type I), with the lower conduction edge in FeP₂ and the higher valence edge in FeP₂"}, "standard_errors": {}, "definitions": {"valence_offset_eV": "The film's valence edge less the substrate's.", "conduction_offset_eV": "The film's conduction edge less the substrate's.", "work_of_separation_J_per_m2": "The energy to part the interface into two relaxed slabs, with the film still strained.", "shortest_distance_across_A": "The shortest distance between an atom of the substrate and one of the film.", "interface_dipole_eV": "How far joining raises the film's levels against the substrate's, from where a common vacuum level puts them."}, "search": ["the learned potential PET-MAD, with D3's dispersion, relaxed 32 placings, and has a work of separation of 1.43 J/m² for this one", "FeP₂ ends, before relaxing and in one cell of its face, in P, Fe at 0.7 Å, P at 1.5 Å, P at 2.8 Å", "Si₂CN₄ ends, before relaxing and in one cell of its face, in SiN, CN₂ at 0.7 Å, SiN at 1.3 Å, SiN at 2.8 Å"], "other_endings": [], "bonding": "shortest distance across 1.64 Å (N–P, the film's atom first); contacts within 1.17 times their covalent radii and 0.7 Å of both atoms' shortest: N–P 1.5 per nm² at 1.64 Å, N–Fe 1.5 per nm² at 2.23 Å, Si–P 1.5 per nm² at 2.32 Å, Si–Fe 1.5 per nm² at 2.43 Å", "structure": {"cell_A": [[-5.422, 4.918, 0.0], [-8.132, -4.918, 0.0], [0.0, 0.0, 53.76]], "symbols": "P Fe P P Fe P P Fe P P Fe P P Fe P P Fe P P Fe P P Fe P P Fe P P Fe P P Fe P P Fe P P Fe P P Fe P P Fe P P Fe P P Fe P P Fe P P Fe P P Fe P P Fe P P Fe P P Fe P P Fe P P Fe P P Fe P P Fe P P Fe P P Fe P P Fe P P Fe P P Fe P P Fe P P Fe P P Fe P P Fe P P Fe P P Fe P P Fe P P Fe P N Si N C N Si N N Si N C N Si N N Si N C N Si N N Si N C N Si N N Si N C N Si N N Si N C N Si N N Si N C N Si N N Si N C N Si N N Si N C N Si N N Si N C N Si N N Si N C N Si N N Si N C N Si N N Si N C N Si N N Si N C N Si N", "substrate_atoms": 120, "positions_from_the_learned_potential_A": [[-5.42, -0.81, 6.78], [-4.07, -2.38, 7.62], [-10.84, 0.9, 8.23], [-4.07, -1.61, 9.6], [-10.84, 0.01, 10.32], [-9.49, 1.61, 11.05], [-5.42, -0.84, 12.37], [-9.49, 2.46, 13.11], [-10.84, 0.84, 13.84], [-4.07, -1.62, 15.18], [-10.84, -0.0, 15.92], [-9.49, 1.62, 16.65], [-5.42, -0.84, 17.99], [-9.49, 2.46, 18.73], [-10.84, 0.84, 19.46], [-4.07, -1.62, 20.8], [-10.84, -0.0, 21.54], [-9.49, 1.62, 22.27], [-5.41, -0.84, 23.62], [-4.06, -2.45, 24.34], [-10.84, 0.85, 25.04], [-4.04, -1.59, 26.46], [-10.82, 0.06, 27.03], [-9.42, 1.62, 27.87], [-2.71, -0.81, 6.78], [-6.78, 2.54, 7.62], [-8.13, 0.9, 8.23], [-6.78, 3.31, 9.6], [-8.13, 0.01, 10.32], [-6.78, 1.61, 11.05], [-2.71, -0.84, 12.37], [-6.78, 2.46, 13.11], [-8.13, 0.84, 13.84], [-6.78, 3.3, 15.18], [-8.13, -0.0, 15.92], [-6.78, 1.62, 16.65], [-2.71, -0.84, 17.99], [-6.78, 2.46, 18.73], [-8.13, 0.84, 19.46], [-6.78, 3.3, 20.8], [-8.13, -0.0, 21.54], [-6.78, 1.62, 22.27], [-2.71, -0.84, 23.61], [-6.78, 2.46, 24.35], [-8.13, 0.84, 25.02], [-6.8, 3.39, 26.41], [-8.13, 0.04, 26.99], [-6.86, 1.62, 27.71], [-5.42, 4.11, 6.78], [-4.07, 2.54, 7.62], [-5.42, 0.9, 8.23], [-4.07, 3.31, 9.6], [-5.42, 0.01, 10.32], [-4.07, 1.61, 11.05], [-5.42, 4.08, 12.37], [-4.07, 2.46, 13.11], [-5.42, 0.84, 13.84], [-4.07, 3.3, 15.18], [-5.42, -0.0, 15.92], [-4.07, 1.62, 16.65], [-5.42, 4.08, 17.99], [-4.07, 2.46, 18.73], [-5.42, 0.84, 19.46], [-4.07, 3.3, 20.8], [-5.42, -0.0, 21.54], [-4.07, 1.62, 22.27], [-5.43, 4.07, 23.59], [-4.07, 2.46, 24.33], [-5.41, 0.83, 25.08], [-4.07, 3.33, 26.39], [-5.46, -0.01, 27.19], [-4.15, 1.67, 27.84], [-10.84, -0.81, 6.78], [-9.49, -2.38, 7.62], [-2.71, 0.9, 8.23], [-9.49, -1.61, 9.6], [-2.71, 0.01, 10.32], [-9.49, -3.31, 11.05], [-10.84, -0.84, 12.37], [-9.49, -2.46, 13.11], [-2.71, 0.84, 13.84], [-9.49, -1.62, 15.18], [-2.71, -0.0, 15.92], [-9.49, -3.3, 16.65], [-10.84, -0.84, 17.99], [-9.49, -2.46, 18.73], [-2.71, 0.84, 19.46], [-9.49, -1.62, 20.8], [-2.71, -0.0, 21.54], [-9.49, -3.3, 22.27], [-10.85, -0.85, 23.59], [-9.49, -2.47, 24.34], [-2.74, 0.84, 25.08], [-9.49, -1.56, 26.39], [-2.75, 0.08, 27.15], [-9.45, -3.31, 27.71], [-8.13, -0.81, 6.78], [-6.78, -2.38, 7.62], [-8.13, -4.02, 8.23], [-6.78, -1.61, 9.6], [-8.13, -4.91, 10.32], [-6.78, -3.31, 11.05], [-8.13, -0.84, 12.37], [-6.78, -2.46, 13.11], [-8.13, -4.08, 13.84], [-6.78, -1.62, 15.18], [0.0, 0.0, 15.92], [-6.78, -3.3, 16.65], [-8.13, -0.84, 17.99], [-6.78, -2.46, 18.73], [-8.13, -4.08, 19.46], [-6.78, -1.62, 20.8], [0.0, 0.0, 21.54], [-6.78, -3.3, 22.27], [-8.13, -0.86, 23.58], [-6.77, -2.46, 24.33], [-8.13, -4.08, 25.03], [-6.78, -1.59, 26.36], [-8.09, -4.86, 27.01], [-6.75, -3.27, 27.76], [-3.79, 1.13, 46.98], [-5.24, 0.7, 46.44], [-6.6, 1.66, 46.45], [-6.94, 2.84, 46.42], [-1.92, -0.96, 46.38], [-2.64, 0.54, 45.92], [-5.44, -0.79, 45.65], [-3.29, 0.28, 44.3], [-4.53, -0.89, 44.15], [-9.35, 2.47, 43.91], [-4.75, 3.87, 43.68], [-4.28, 2.78, 43.47], [-3.2, 1.51, 43.1], [-5.65, -0.42, 42.92], [-3.62, 0.82, 41.57], [-5.23, 0.28, 41.4], [-6.36, 1.49, 41.02], [-6.78, 2.62, 40.89], [-7.24, 3.72, 40.77], [-2.48, 0.32, 40.39], [-5.32, -0.96, 40.21], [-3.28, 0.26, 38.86], [-4.51, -0.91, 38.69], [-9.28, 2.49, 38.3], [-4.73, 3.85, 38.17], [-4.31, 2.73, 38.04], [-3.19, 1.51, 37.67], [-5.65, -0.41, 37.5], [-3.62, 0.82, 36.14], [-5.23, 0.28, 35.97], [-6.36, 1.49, 35.58], [-6.78, 2.62, 35.46], [-7.24, 3.72, 35.33], [-2.48, 0.32, 34.96], [-5.32, -0.96, 34.78], [-3.27, 0.26, 33.43], [-4.49, -0.93, 33.26], [-9.2, 2.48, 32.98], [-4.72, 3.84, 32.75], [-4.26, 2.74, 32.57], [-3.19, 1.47, 32.22], [-5.61, -0.5, 32.03], [-3.61, 0.74, 30.7], [-5.24, 0.27, 30.52], [-6.31, 1.63, 30.49], [-6.57, 2.8, 30.37], [-6.85, 3.97, 30.24], [-2.43, 0.24, 29.52], [-5.51, -0.76, 29.2], [-7.85, -1.33, 46.98], [-9.31, -1.76, 46.44], [-10.67, -0.8, 46.45], [-11.0, 0.38, 46.42], [-5.98, -3.42, 46.38], [-6.71, -1.92, 45.92], [-9.5, -3.25, 45.65], [-7.35, -2.18, 44.3], [-8.6, -3.35, 44.15], [-13.41, 0.01, 43.91], [-8.82, 1.41, 43.68], [-8.35, 0.32, 43.47], [-7.27, -0.95, 43.1], [-9.71, -2.88, 42.92], [-7.68, -1.64, 41.57], [-9.3, -2.18, 41.4], [-10.43, -0.97, 41.02], [-10.85, 0.16, 40.89], [-11.31, 1.26, 40.77], [-6.54, -2.14, 40.39], [-9.38, -3.42, 40.21], [-7.34, -2.19, 38.86], [-8.57, -3.37, 38.69], [-13.34, 0.04, 38.3], [-8.8, 1.39, 38.17], [-8.38, 0.27, 38.04], [-7.26, -0.95, 37.67], [-9.71, -2.87, 37.5], [-7.68, -1.64, 36.14], [-9.3, -2.18, 35.97], [-10.43, -0.97, 35.58], [-10.85, 0.16, 35.46], [-11.31, 1.26, 35.33], [-6.54, -2.14, 34.96], [-9.38, -3.42, 34.78], [-7.33, -2.22, 33.42], [-8.57, -3.38, 33.26], [-13.37, -0.0, 32.92], [-8.74, 1.39, 32.82], [-8.32, 0.26, 32.68], [-7.24, -0.97, 32.26], [-9.71, -2.87, 32.07], [-7.71, -1.58, 30.7], [-9.32, -2.07, 30.6], [-10.39, -0.77, 30.31], [-10.71, 0.39, 30.47], [-5.64, -3.38, 30.63], [-6.39, -2.12, 29.7], [-9.55, -3.21, 29.36]], "relaxed_positions_A": [[-5.42, -0.81, 6.78], [-4.07, -2.38, 7.62], [-10.84, 0.9, 8.23], [-4.07, -1.61, 9.6], [-10.84, 0.01, 10.32], [-9.49, 1.61, 11.05], [-5.42, -0.84, 12.37], [-9.49, 2.46, 13.11], [-10.84, 0.84, 13.84], [-4.07, -1.62, 15.18], [-10.84, 0.0, 15.92], [-9.49, 1.62, 16.65], [-5.42, -0.84, 17.99], [-9.49, 2.46, 18.73], [-10.84, 0.84, 19.46], [-4.07, -1.62, 20.8], [-10.84, 0.0, 21.54], [-9.49, 1.62, 22.27], [-5.41, -0.83, 23.63], [-4.07, -2.46, 24.36], [-10.84, 0.85, 25.07], [-4.05, -1.62, 26.53], [-10.85, 0.06, 27.06], [-9.42, 1.58, 27.96], [-2.71, -0.81, 6.78], [-6.78, 2.54, 7.62], [-8.13, 0.9, 8.23], [-6.78, 3.31, 9.6], [-8.13, 0.01, 10.32], [-6.78, 1.61, 11.05], [-2.71, -0.84, 12.37], [-6.78, 2.46, 13.11], [-8.13, 0.84, 13.84], [-6.78, 3.3, 15.18], [-8.13, 0.0, 15.92], [-6.78, 1.62, 16.65], [-2.71, -0.84, 17.99], [-6.78, 2.46, 18.73], [-8.13, 0.84, 19.46], [-6.78, 3.3, 20.8], [-8.13, 0.0, 21.54], [-6.78, 1.62, 22.27], [-2.72, -0.84, 23.61], [-6.78, 2.47, 24.34], [-8.13, 0.85, 25.05], [-6.83, 3.31, 26.44], [-8.15, 0.04, 27.01], [-6.83, 1.64, 27.89], [-5.42, 4.11, 6.78], [-4.07, 2.54, 7.62], [-5.42, 0.9, 8.23], [-4.07, 3.31, 9.6], [-5.42, 0.01, 10.32], [-4.07, 1.61, 11.05], [-5.42, 4.08, 12.37], [-4.07, 2.46, 13.11], [-5.42, 0.84, 13.84], [-4.07, 3.3, 15.18], [-5.42, 0.0, 15.92], [-4.07, 1.62, 16.65], [-5.42, 4.08, 17.99], [-4.07, 2.46, 18.73], [-5.42, 0.84, 19.46], [-4.07, 3.3, 20.8], [-5.42, 0.0, 21.54], [-4.07, 1.62, 22.27], [-5.43, 4.06, 23.61], [-4.07, 2.46, 24.34], [-5.42, 0.84, 25.13], [-4.09, 3.28, 26.42], [-5.46, -0.0, 27.18], [-4.17, 1.69, 27.96], [-10.84, -0.81, 6.78], [-9.49, -2.38, 7.62], [-2.71, 0.9, 8.23], [-9.49, -1.61, 9.6], [-2.71, 0.01, 10.32], [-9.49, -3.31, 11.05], [-10.84, -0.84, 12.37], [-9.49, -2.46, 13.11], [-2.71, 0.84, 13.84], [-9.49, -1.62, 15.18], [-2.71, 0.0, 15.92], [-9.49, -3.3, 16.65], [-10.84, -0.84, 17.99], [-9.49, -2.46, 18.73], [-2.71, 0.84, 19.46], [-9.49, -1.62, 20.8], [-2.71, 0.0, 21.54], [-9.49, -3.3, 22.27], [-10.85, -0.85, 23.62], [-9.49, -2.48, 24.36], [-2.75, 0.83, 25.1], [-9.5, -1.57, 26.43], [-2.73, 0.08, 27.17], [-9.51, -3.33, 27.78], [-8.13, -0.81, 6.78], [-6.78, -2.38, 7.62], [-8.13, -4.02, 8.23], [-6.78, -1.61, 9.6], [-8.13, -4.91, 10.32], [-6.78, -3.31, 11.05], [-8.13, -0.84, 12.37], [-6.78, -2.46, 13.11], [-8.13, -4.08, 13.84], [-6.78, -1.62, 15.18], [0.0, 0.0, 15.92], [-6.78, -3.3, 16.65], [-8.13, -0.84, 17.99], [-6.78, -2.46, 18.73], [-8.13, -4.08, 19.46], [-6.78, -1.62, 20.8], [0.0, 0.0, 21.54], [-6.78, -3.3, 22.27], [-8.14, -0.85, 23.6], [-6.78, -2.46, 24.34], [-8.13, -4.08, 25.05], [-6.77, -1.58, 26.39], [-8.13, -4.88, 27.05], [-6.79, -3.27, 27.78], [-3.69, 0.91, 47.06], [-5.15, 0.48, 46.53], [-6.51, 1.44, 46.53], [-6.84, 2.62, 46.5], [-1.82, -1.18, 46.46], [-2.54, 0.32, 46.0], [-5.34, -1.01, 45.73], [-3.19, 0.06, 44.38], [-4.43, -1.11, 44.23], [-9.25, 2.25, 43.99], [-4.65, 3.65, 43.77], [-4.18, 2.56, 43.56], [-3.1, 1.29, 43.18], [-5.55, -0.64, 43.0], [-3.52, 0.6, 41.66], [-5.13, 0.06, 41.48], [-6.26, 1.27, 41.1], [-6.68, 2.4, 40.97], [-7.14, 3.5, 40.85], [-2.38, 0.1, 40.47], [-5.22, -1.18, 40.29], [-3.18, 0.05, 38.94], [-4.41, -1.13, 38.77], [-9.18, 2.28, 38.38], [-4.63, 3.64, 38.26], [-4.21, 2.51, 38.12], [-3.09, 1.29, 37.75], [-5.55, -0.63, 37.58], [-3.52, 0.6, 36.22], [-5.13, 0.06, 36.05], [-6.26, 1.27, 35.66], [-6.68, 2.4, 35.54], [-7.14, 3.5, 35.42], [-2.38, 0.1, 35.04], [-5.22, -1.18, 34.86], [-3.17, 0.04, 33.51], [-4.41, -1.13, 33.33], [-9.15, 2.28, 33.01], [-4.62, 3.64, 32.88], [-4.12, 2.55, 32.79], [-3.1, 1.28, 32.32], [-5.54, -0.68, 32.12], [-3.55, 0.59, 30.8], [-5.21, 0.19, 30.64], [-6.2, 1.59, 30.81], [-6.48, 2.72, 30.52], [-6.76, 3.88, 30.29], [-2.4, 0.11, 29.58], [-5.53, -0.78, 29.27], [-7.75, -1.55, 47.06], [-9.21, -1.98, 46.53], [-10.57, -1.02, 46.53], [-10.9, 0.17, 46.5], [-5.89, -3.64, 46.46], [-6.61, -2.14, 46.0], [-9.4, -3.47, 45.73], [-7.25, -2.4, 44.38], [-8.5, -3.57, 44.23], [-13.32, -0.21, 43.99], [-8.72, 1.19, 43.77], [-8.25, 0.1, 43.56], [-7.17, -1.17, 43.18], [-9.62, -3.1, 43.0], [-7.59, -1.86, 41.66], [-9.2, -2.4, 41.48], [-10.33, -1.19, 41.1], [-10.75, -0.06, 40.97], [-11.21, 1.04, 40.85], [-6.44, -2.36, 40.47], [-9.29, -3.64, 40.29], [-7.24, -2.41, 38.94], [-8.48, -3.59, 38.77], [-13.24, -0.18, 38.38], [-8.7, 1.18, 38.26], [-8.28, 0.05, 38.12], [-7.16, -1.17, 37.75], [-9.62, -3.09, 37.58], [-7.59, -1.86, 36.22], [-9.2, -2.4, 36.05], [-10.33, -1.19, 35.66], [-10.75, -0.06, 35.54], [-11.21, 1.04, 35.42], [-6.44, -2.36, 35.04], [-9.29, -3.64, 34.86], [-7.23, -2.44, 33.5], [-8.48, -3.59, 33.33], [-13.3, -0.21, 32.98], [-8.67, 1.18, 32.94], [-8.23, 0.06, 32.88], [-7.17, -1.15, 32.37], [-9.62, -3.06, 32.15], [-7.67, -1.71, 30.8], [-9.29, -2.18, 30.71], [-10.37, -0.88, 30.48], [-10.68, 0.29, 30.56], [-5.61, -3.48, 30.63], [-6.36, -2.17, 29.78], [-9.54, -3.28, 29.42]], "largest_force_eV_per_A": 0.112}, "notes_on_the_results": {"warnings": ["Alone, the slab of FeP₂ has states deep in its gap, as a face that isn't fully reconstructed does. Its bare levels, the dipole and the work may therefore be far from a real surface's, and so may the line-up where the crystals hardly bond."]}, "run_times": ["structure search with the learned potential PET-MAD and D3 (218 atoms): 692 s on 16 vCPUs (AMD EPYC).", "r²SCAN+rVV10 potentials and edges of a bulk crystal in our DFT code, 2 runs (6 to 14 atoms): 5 to 7 s each on 16 vCPUs (AMD EPYC).", "HSE06 band edges of a bulk crystal in our DFT code, 2 runs (6 to 14 atoms): 6 to 16 s each on 16 vCPUs (AMD EPYC).", "r²SCAN+rVV10 relaxation of a slab in our DFT code, 3 runs (98 to 218 atoms): 39 to 743 s each on 16 vCPUs (AMD EPYC, Intel Xeon).", "r²SCAN+rVV10 single point of a slab in our DFT code, 3 runs (98 to 218 atoms): 31 to 162 s each on 16 vCPUs (AMD EPYC, Intel Xeon)."]}